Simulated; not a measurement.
{"material": "P-3m1 SrMg₂N₂(0001) on 4H SiC(0001)A", "family": "junctions of semiconductors and insulators", "design": {"substrate": "SiC 4H", "film": "SrMg2N2", "fit": 1}, "method": "One abrupt interface between two stoichiometric slabs in vacuum, at 0 K, with the film strained to the substrate. Indices are on the axes of each space group's standard setting. Each crystal was relaxed beforehand in r²SCAN+rVV10 in VASP. The learned potential PET-MAD ranked its faces and endings, and with D3 chose the arrangement, and but for magnetic metals and some other magnets set the film's thinning and inner displacements and each slab's far face, which DFT holds as they are. r²SCAN+rVV10 in our DFT code (PAW, 480 eV, dipole correction) relaxed up to 6 Å on each side of the interface, and the same atoms of each slab alone, for up to three pairs of endings. The values are those of the pair whose joined cell has the lowest energy in that DFT, once their unlike far faces are allowed for. The joined cells have the same atoms, and what one far face costs more than another is taken from single points of the same method, on slabs as wide as one repeat of the ending, which have those far faces, as the potential relaxed them, under the same top. Band edges are those of the unstrained bulk crystals in HSE06, plus any spin–orbit shift, lined up by the atoms' potentials in each slab's middle, and followed to the interface along any field there. The spin–orbit shifts of SrMg₂N₂ are from r²SCAN in VASP.", "check_against_measurements": {"summary": "The valence offsets were compared with published measurements on 103 pairs, whatever face was measured, and the conduction offsets on 40, many of them derived from measured gaps. They were 0.91 and 0.93 eV off (root mean square). Half of the valence offsets were within 0.38 eV, but 19 missed by over 1 eV, and the worst by 3.9 eV. Sorted afterwards, those with a face that is said to be made neutral by a partly filled plane, or with a warning of a field, did no better than predicting no change, and those with a gap of over 6 eV were about 1.2 eV off. The work and the dipole are unchecked. About a fifth of the library was added after this comparison: most of its magnets, ordered alloys and semimetals, every crystal of over 24 atoms, and those with Pr, Nd or a noble gas.", "properties": {"valence offset": {"bar": "missed, with a mean error in a change of 0.92 eV, against a bar of 0.35 and 1.76 for predicting no change", "least_change_taken_as_resolved": "0.95 eV"}, "conduction offset": {"bar": "missed, with a mean error in a change of 0.70 eV, against a bar of 0.35 and 1.42 for predicting no change", "least_change_taken_as_resolved": "0.95 eV"}}}, "warnings": ["Nothing tests how far the two crystals would react in time, or whether this interface could be grown. Other faces, endings or oxygen contents can give very different values."], "caution": "Some of these results are doubtful; see the notes after them.", "substrate": {"formula": "SiC", "space_group": "P6_3mc (4H)", "lattice_lengths_A": [3.074, 3.074, 10.063], "face": "(0001)A", "cells_in_the_ending": 4, "outer_planes_before_relaxing": "C, Si₄ at 1.9 Å, C₄ at 2.5 Å", "on_the_relaxed_bare_face": "each element's outermost atom lies at a depth of 0.0 Å for C and 1.1 Å for Si", "hse06_gap_eV": 3.14, "r2scan_rvv10_gap_without_spin_orbit_coupling_eV": 2.57, "spin_orbit_coupling_included": false, "bare_ionisation_energy_eV": 7.45, "bare_electron_affinity_eV": 4.31}, "film": {"formula": "SrMg2N2", "space_group": "P-3m1", "lattice_lengths_A": [3.603, 3.603, 6.334], "face": "(0001)", "cells_in_the_ending": 1, "outer_planes_before_relaxing": "Mg, N at 0.6 Å, Sr at 2.3 Å", "on_the_relaxed_bare_face": "each element's outermost atom lies at a depth of 0.0 Å for Mg, 0.6 Å for N and 2.4 Å for Sr", "note": "The lattice lengths are the unstrained crystal's, and the bare levels the strained film's.", "hse06_gap_eV": 2.95, "r2scan_rvv10_gap_without_spin_orbit_coupling_eV": 2.42, "spin_orbit_coupling_included": true, "bare_ionisation_energy_eV": 3.78, "bare_electron_affinity_eV": 0.84}, "fit": "3 cells of SrMg₂N₂(0001) on 4 of SiC(0001)A, with [01-10] along [11-20], in 32.7 Å² and 125 atoms; the film is strained by −1.5% and −1.5% in the plane and +1.0% along its normal", "values": {"valence_offset_eV": -0.85, "conduction_offset_eV": -1.05, "work_of_separation_J_per_m2": 2.47, "shortest_distance_across_A": 1.2, "interface_dipole_eV": -4.52, "alignment": "staggered (type II), with the lower conduction edge in SrMg₂N₂ and the higher valence edge in SiC"}, "standard_errors": {"work_of_separation_J_per_m2": 0.01, "valence_offset_eV": 0.01, "conduction_offset_eV": 0.01, "interface_dipole_eV": 0.1}, "definitions": {"valence_offset_eV": "The film's valence edge less the substrate's.", "conduction_offset_eV": "The film's conduction edge less the substrate's.", "work_of_separation_J_per_m2": "The energy to part the interface into two relaxed slabs, with the film still strained.", "shortest_distance_across_A": "The shortest distance between an atom of the substrate and one of the film.", "interface_dipole_eV": "How far joining raises the film's levels against the substrate's, from where a common vacuum level puts them.", "standard_errors": "Rough allowances for tied endings, a field in a slab, charge in r²SCAN's bands or a semimetal's gap on the k-mesh. They aren't statistical, and leave out the method's own error."}, "search": ["the learned potential PET-MAD, with D3's dispersion, relaxed 30 placings of 3 pairs of endings, and has a work of separation of 2.63 J/m² for this one", "SiC(0001)A is made neutral by a partly filled outer plane, and ends, before relaxing and in 4 cells of its face, in C, Si₄ at 1.9 Å, C₄ at 2.5 Å", "SrMg₂N₂ ends, before relaxing and in one cell of its face, in Mg, N at 0.6 Å, Sr at 2.3 Å"], "other_endings": ["in the same DFT with SiC ending in another arrangement of the same planes, which ranks 0.03 J/m² behind: valence offset −0.88 eV, conduction offset −1.08 eV, dipole −4.72 eV and work of separation 2.50 J/m², with a bare ionisation energy of 7.63 eV for SiC and N–C nearest across (its joined cell's furthest atom, of Mg, moved 0.78 Å; less sure, for a field in a slab, next to no gap in the joined cell, states deep in a bare slab's gap, a rearranged bare slab and the start of a reaction or of mixing)", "in the same DFT with SiC ending in Si₃, C₄ at 0.6 Å, Si₄ at 2.5 Å, which ranks 0.47 J/m² behind: valence offset −0.65 eV, conduction offset −0.84 eV, dipole −2.05 eV and work of separation 2.70 J/m², with a bare ionisation energy of 5.19 eV for SiC and N–Si nearest across (its joined cell's furthest atom, of Mg, moved 1.09 Å; less sure, for next to no gap in the joined cell, states deep in a bare slab's gap and the start of a reaction or of mixing)", "another pair of endings ties with the first in this ranking, so its values could have come first"], "bonding": "shortest distance across 1.20 Å (N–C, the film's atom first); contacts within 1.17 times their covalent radii and 0.7 Å of both atoms' shortest: N–C 3.1 per nm² at 1.20 Å, Mg–Si 9.2 per nm² at 2.64 Å", "structure": {"cell_A": [[6.148, 0.0, 0.0], [-3.074, 5.324, 0.0], [0.0, 0.0, 57.6]], "symbols": "C C C Si Si Si Si C C C C Si Si Si Si C C C C Si Si Si Si C C C C Si Si Si Si C C C C Si Si Si Si C C C C Si Si Si Si C C C C Si Si Si Si C C C C Si Si Si Si C C C C Si Si Si Si C C C C Si Si Si Si C Mg N Sr N Mg Mg N Sr N Mg Mg N Sr N Mg Mg N Sr N Mg Mg N Sr N Mg Mg N Sr N Mg Mg N Sr N Mg Mg N Sr N Mg Mg N Sr N Mg", "substrate_atoms": 80, "positions_from_the_learned_potential_A": [[3.04, 3.54, 6.97], [1.53, 0.92, 6.96], [0.01, 3.54, 6.97], [-2.9, 5.22, 7.48], [-1.55, 2.84, 7.47], [-0.17, 5.23, 7.47], [1.53, 2.66, 7.39], [6.13, 0.01, 9.38], [4.61, 2.64, 9.38], [3.09, 0.01, 9.38], [1.54, 2.66, 9.38], [1.54, 4.42, 9.98], [3.06, 1.78, 9.98], [-1.54, 4.44, 9.99], [0.01, 1.78, 9.98], [1.54, 4.44, 11.88], [3.07, 1.77, 11.88], [-1.54, 4.44, 11.88], [-0.0, 1.77, 11.88], [0.0, 0.0, 12.5], [-1.54, 2.66, 12.5], [3.07, -0.0, 12.5], [1.54, 2.66, 12.5], [0.0, 0.0, 14.39], [-1.54, 2.66, 14.39], [3.07, -0.0, 14.39], [1.54, 2.66, 14.39], [4.61, 0.89, 15.02], [3.07, 3.55, 15.02], [1.54, 0.89, 15.02], [-0.0, 3.55, 15.02], [4.61, 0.89, 16.91], [3.07, 3.55, 16.91], [1.54, 0.89, 16.91], [-0.0, 3.55, 16.91], [0.0, 0.0, 17.53], [-1.54, 2.66, 17.53], [3.07, -0.0, 17.53], [1.54, 2.66, 17.53], [0.0, 0.0, 19.42], [-1.54, 2.66, 19.42], [3.07, -0.0, 19.42], [1.54, 2.66, 19.42], [1.54, 4.44, 20.05], [3.07, 1.77, 20.05], [-1.54, 4.44, 20.05], [-0.0, 1.77, 20.05], [1.54, 4.44, 21.94], [3.07, 1.77, 21.94], [-1.54, 4.44, 21.94], [-0.0, 1.77, 21.94], [0.0, 0.0, 22.57], [-1.54, 2.66, 22.57], [3.07, -0.0, 22.57], [1.54, 2.66, 22.57], [0.0, 0.0, 24.45], [-1.54, 2.66, 24.45], [3.07, -0.0, 24.45], [1.54, 2.66, 24.45], [4.61, 0.89, 25.08], [3.07, 3.55, 25.08], [1.54, 0.89, 25.08], [-0.0, 3.55, 25.08], [4.61, 0.89, 26.97], [3.07, 3.55, 26.98], [1.53, 0.89, 26.97], [0.0, 3.55, 26.97], [6.15, 0.0, 27.59], [-1.53, 2.66, 27.59], [3.07, 0.0, 27.6], [1.54, 2.66, 27.59], [6.14, 0.0, 29.48], [-1.53, 2.67, 29.48], [3.07, 0.0, 29.46], [1.54, 2.66, 29.48], [1.51, 4.44, 30.14], [3.08, 1.76, 30.14], [-1.53, 4.45, 30.14], [-0.0, 1.78, 30.02], [0.03, 1.77, 31.95], [3.07, 3.56, 50.64], [4.09, 1.78, 50.04], [-1.02, 3.56, 48.27], [3.07, 3.56, 46.46], [4.09, 1.78, 45.91], [3.07, 3.56, 44.23], [4.09, 1.78, 43.66], [-1.03, 3.56, 41.87], [3.07, 3.56, 40.08], [4.09, 1.78, 39.51], [3.07, 3.55, 37.85], [4.09, 1.78, 37.25], [-1.05, 3.59, 35.52], [3.08, 3.55, 33.85], [3.43, 1.78, 32.78], [3.07, 0.01, 50.64], [1.02, 3.55, 50.04], [5.13, 0.01, 48.27], [3.07, 0.01, 46.46], [1.02, 3.56, 45.91], [3.07, 0.01, 44.23], [1.02, 3.56, 43.66], [5.12, 0.01, 41.87], [3.07, 0.01, 40.08], [1.02, 3.56, 39.51], [3.07, 0.01, 37.85], [1.02, 3.56, 37.26], [2.03, 5.3, 35.51], [3.08, 0.0, 33.86], [1.35, 4.12, 32.79], [-0.01, 1.78, 50.64], [1.02, 0.01, 50.04], [2.05, 1.79, 48.27], [-0.0, 1.78, 46.46], [1.02, 0.01, 45.91], [-0.01, 1.78, 44.23], [1.02, 0.01, 43.66], [2.04, 1.78, 41.87], [-0.01, 1.78, 40.08], [1.02, 0.01, 39.51], [-0.01, 1.78, 37.84], [1.02, 0.0, 37.26], [2.07, 1.78, 35.5], [0.15, 1.74, 33.13], [-1.72, 4.77, 32.79]], "relaxed_positions_A": [[3.04, 3.54, 6.97], [1.53, 0.92, 6.96], [0.01, 3.54, 6.97], [-2.9, 5.22, 7.48], [-1.55, 2.84, 7.47], [-0.17, 5.23, 7.47], [1.53, 2.66, 7.39], [6.13, 0.01, 9.38], [4.61, 2.64, 9.38], [3.09, 0.01, 9.38], [1.54, 2.66, 9.38], [1.54, 4.42, 9.98], [3.06, 1.78, 9.98], [-1.54, 4.44, 9.99], [0.01, 1.78, 9.98], [1.54, 4.44, 11.88], [3.07, 1.77, 11.88], [-1.54, 4.44, 11.88], [0.0, 1.77, 11.88], [0.0, 0.0, 12.5], [-1.54, 2.66, 12.5], [3.07, 0.0, 12.5], [1.54, 2.66, 12.5], [0.0, 0.0, 14.39], [-1.54, 2.66, 14.39], [3.07, 0.0, 14.39], [1.54, 2.66, 14.39], [4.61, 0.89, 15.02], [3.07, 3.55, 15.02], [1.54, 0.89, 15.02], [0.0, 3.55, 15.02], [4.61, 0.89, 16.91], [3.07, 3.55, 16.91], [1.54, 0.89, 16.91], [0.0, 3.55, 16.91], [0.0, 0.0, 17.53], [-1.54, 2.66, 17.53], [3.07, 0.0, 17.53], [1.54, 2.66, 17.53], [0.0, 0.0, 19.42], [-1.54, 2.66, 19.42], [3.07, 0.0, 19.42], [1.54, 2.66, 19.42], [1.54, 4.44, 20.05], [3.07, 1.77, 20.05], [-1.54, 4.44, 20.05], [0.0, 1.77, 20.05], [1.54, 4.44, 21.94], [3.07, 1.77, 21.94], [-1.54, 4.44, 21.94], [0.0, 1.77, 21.94], [0.0, 0.0, 22.57], [-1.54, 2.66, 22.57], [3.07, 0.0, 22.57], [1.54, 2.66, 22.57], [0.0, 0.0, 24.45], [-1.54, 2.66, 24.45], [3.07, 0.0, 24.45], [1.54, 2.66, 24.45], [4.61, 0.89, 25.08], [3.07, 3.55, 25.08], [1.54, 0.89, 25.08], [0.0, 3.55, 25.08], [4.61, 0.89, 26.97], [3.07, 3.55, 26.99], [1.53, 0.89, 26.97], [0.0, 3.55, 26.97], [6.14, 0.0, 27.6], [-1.53, 2.66, 27.6], [3.07, 0.0, 27.6], [1.54, 2.66, 27.6], [6.14, 0.0, 29.5], [-1.53, 2.67, 29.49], [3.07, -0.0, 29.46], [1.54, 2.65, 29.5], [1.51, 4.45, 30.16], [3.08, 1.75, 30.16], [-1.52, 4.46, 30.16], [-0.0, 1.78, 30.01], [-0.01, 1.78, 32.06], [3.07, 3.55, 50.66], [4.1, 1.77, 50.07], [-1.02, 3.56, 48.29], [3.07, 3.55, 46.48], [4.1, 1.78, 45.93], [3.07, 3.55, 44.25], [4.1, 1.78, 43.69], [-1.03, 3.55, 41.89], [3.07, 3.55, 40.1], [4.1, 1.78, 39.54], [3.07, 3.55, 37.85], [4.1, 1.78, 37.29], [-1.04, 3.58, 35.51], [3.07, 3.55, 33.92], [3.41, 1.77, 32.78], [3.07, -0.0, 50.66], [1.02, 3.55, 50.07], [5.13, 0.01, 48.29], [3.07, 0.0, 46.48], [1.02, 3.55, 45.93], [3.07, 0.0, 44.25], [1.02, 3.55, 43.69], [5.12, 0.0, 41.89], [3.07, 0.0, 40.1], [1.02, 3.55, 39.54], [3.07, 0.0, 37.85], [1.02, 3.55, 37.29], [2.03, 5.3, 35.5], [3.07, 0.0, 33.93], [1.36, 4.15, 32.78], [-0.0, 1.77, 50.66], [1.02, -0.0, 50.07], [2.05, 1.78, 48.29], [-0.0, 1.78, 46.48], [1.02, 0.0, 45.93], [-0.0, 1.78, 44.25], [1.02, 0.0, 43.69], [2.05, 1.78, 41.89], [-0.0, 1.78, 40.1], [1.02, 0.0, 39.54], [-0.0, 1.78, 37.86], [1.02, 0.0, 37.29], [2.07, 1.78, 35.5], [0.01, 1.78, 33.25], [-1.7, 4.73, 32.78]], "largest_force_eV_per_A": 0.028}, "notes_on_the_results": {"warnings": ["The slab of SiC carries a field, by which its levels are put 0.29 eV higher at the interface than in its middle. The values are less sure for that.", "Alone, the slab of SiC has states deep in its gap, as a face that isn't fully reconstructed does. Its bare levels, the dipole and the work may therefore be far from a real surface's, and so may the line-up where the crystals hardly bond.", "The joined cell has next to no gap in r²SCAN, so the offsets depend on how the states there are filled.", "The crystals have begun to react or mix, and the values include that. These atoms have lost at least half of their shortest bonds to their own crystal, and are bonded to the other: 1 N of SrMg₂N₂ (from Mg to C).", "Alone, the slab of SiC has rearranged, moving an atom of C by 1.9 Å. Its bare levels are that slab's, and the work is measured against it.", "The comparison with measurements ranked the pairs of endings by their works of separation less the learned potential's costs of cutting their faces, and wasn't repeated with this ranking."]}, "run_times": ["structure search with the learned potential PET-MAD and D3 (125 atoms): 464 s on 16 vCPUs (AMD EPYC).", "r²SCAN+rVV10 potentials and edges of a bulk crystal in our DFT code, 2 runs (5 to 8 atoms): 6 to 9 s each on 16 vCPUs (AMD EPYC).", "HSE06 band edges of a bulk crystal in our DFT code, 2 runs (5 to 8 atoms): 6 to 9 s each on 16 vCPUs (AMD EPYC, Intel Xeon).", "r²SCAN+rVV10 relaxation of a slab in our DFT code, 7 runs (45 to 125 atoms): 63 to 875 s each on 16 vCPUs (AMD EPYC, Intel Xeon).", "r²SCAN+rVV10 single point of a slab in our DFT code, 7 runs (45 to 125 atoms): 25 to 97 s each on 16 vCPUs (AMD EPYC, Intel Xeon).", "r²SCAN+rVV10 single points of two or three slabs that differ in their far faces, for the ranking, in our DFT code, 2 runs (80 to 112 atoms): 136 to 218 s each on 16 vCPUs (Intel Xeon).", "HSE06 band edges of SiC, at listed points and over the zone, in our DFT code (8 atoms): 7 s on 16 vCPUs (AMD EPYC).", "HSE06 band edges of SrMg₂N₂, at listed points and over the zone, in our DFT code (5 atoms): 11 s on 16 vCPUs (AMD EPYC)."]}